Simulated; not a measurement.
{"film": "amorphous In–Sn oxide (In:Sn = 1:1)", "defect": "one H in an oxygen vacancy", "series": "Single H atoms in oxygen vacancies in amorphous In–Sn oxide (In:Sn = 1:1), from site to site", "method": "Plane-wave PAW DFT in our DFT code, at the one k-point (¼, ¼, ¼) and at the film's own fixed lattice. r²SCAN found the structures, with the middle of a smooth cutoff at 330 eV in the searches and then at 540 eV. HSE06, DD-PBE0 and HISS are single points at those structures, at 510 eV. DD-PBE0 has 1/ε∞ = 0.252 of exact exchange, by the film's calculated ε∞, and HISS is a double range-separated hybrid. An even number of electrons was relaxed without spin, and then tested for a lower magnetic state in r²SCAN, but in the hybrids only at saddles with a narrow gap. \"HSE06, relaxed\" is no single point, but has each structure converged again in HSE06. At each charge DFT relaxed starting structures about the site, and for a full shell that stayed there a learned potential proposed more. The lowest form at the site was taken, which needn't be the lowest in the cell. Where hops were searched, it then settled, step by step, into any lower minimum that it reaches with its electrons kept, either over less than 0.2 eV or, if that minimum is no hop away, by a way no higher than its lowest hop. Values are for the settled form unless they say otherwise. Only forms with the H on metal were searched, and a hydroxyl beside trapped electrons may lie lower, as one did by 1.1 eV in r²SCAN in a cell of amorphous SnO₂. Further electrons count as the defect's if a metal within 4.2 Å of the H has a good share of them, so their trap may be a new bond beside it. Some starts at −1 moved metals, an O or the H by 1 to 3 Å to make room for one, and how fast such a form arises is unknown. The learned potential followed up only the first round of those starts, and only where that gave a new or lower form. A hop moves an O or H by over 1.5 Å to another site, or changes what an H is bonded to. It keeps any trapped electrons at every minimum and saddle on its way, and in r²SCAN has a barrier back of at least 0.15 eV. Its barrier is r²SCAN's highest saddle over the start, with no zero-point energy or correction for images. Where it has several, those within 0.1 eV of that one were tested too, and some lower ones, as where its prefactor is large. Its rate adds the waiting time over any of them that lengthens the wait by a quarter or more in some method. An untested one may still be the slowest. A rate is along that one way, and counts no time in any minimum but the start. A hop's end may fall further. A single hop may be undone, so these aren't the activation energies of diffusion. Climbing-image nudged elastic bands (NEBs) ran towards the likeliest neighbouring minima. A saddle was sought at each hump, and any that converged was relaxed down both sides, until saddles, or NEBs with no hump, joined the two ends, or a few rounds had run. The lowest hops found are given, with each sort of end in turn. Rates are from harmonic transition-state theory with quantum modes and no thermal expansion, times Skodje and Truhlar's tunnelling factor for a parabolic barrier. A prefactor is one saddle's rate divided by exp(−barrier/kT), so it includes the zero-point energy, which the barrier leaves out. Every method's rate has r²SCAN's prefactor, in which any other mode within 15 cm⁻¹ of zero counts as 15. The modes are the whole cell's, at the lower cutoff. Structures and charges are r²SCAN's. A metal counts as bonded to O and to H within 2.65 and 2.45 Å for In and 2.6 and 2.35 Å for Sn. A bond to O is broken or made if it passes that by 0.15 Å on both sides. Coordinates are in Å from the O, the vacant site, the H or the middle of two H.", "film's_making": "The film is modelled by 6 cubic and periodic cells of 154 atoms, with no surface and no hydrogen of their own. They're fully oxidised (In at +3, Sn at +4), so no cation dopes them, and they have no carriers. A learned potential cooled each from a melt, at 30 K/ps from 1,900 to 700 K, at no pressure. Its cations began mixed at random, and cells so small can't show whether they would separate. 1 more of this film's cells was dropped for beginning to crystallise. r²SCAN relaxed the cells to zero pressure, though a cube keeps a shear stress, mostly of 1 to 2 GPa, and aged them: it put a vacancy (neutral, and +2) or a proton at each O, or a hydride beside each metal atom, relaxed, undid that and relaxed again, and kept forms that were over 0.04 eV lower with no O–O or metal–metal bond. A wider search can still find lower ones. A sputtered or ALD film isn't made so, and its structure may differ.", "known_errors": "A random sample of defects was repeated, across some tens of amorphous oxides of In or Sn with various other cations. At the same structures, 55 r²SCAN barriers differed in VASP by 0.04 eV (root mean square; 5% of their mean). Against the RPA at the same structures, 227 barriers differed by 14% of their mean in r²SCAN, 8% in HSE06, 7% in DD-PBE0 and 18% in HISS (root mean squares). On average r²SCAN's were 7% lower, and HISS's 7% higher. The following tests are of the same methods in amorphous In–Ga–Zn oxides, and not in this film. At 34 sites r²SCAN's search was repeated with twice the effort and another seed. Of their 50 lowest barriers, 37 stayed within 0.05 eV. The rest moved by a median of 24%, and three several-fold, mostly as the defect began in another form. At the full cutoff and with opposite finite differences, 12 hops' r²SCAN prefactors moved by 0.08 of a decade (root mean square; 20%), but the harmonic approximation itself wasn't tested. Converged again in cells eight times as large, in r²SCAN at the lower cutoff, 61 barriers moved by 0.10 eV (root mean square; 12% of their mean), and most where the defect rearranges the film widely. Nine more had saddles whose filled level lay over r²SCAN's conduction edge or within 0.3 eV of it, and at least four of those ionised. Even with their electrons kept at the defect, the nine fell by 25% on average (17% in HSE06 at those structures), and two by over 75%.", "lab_check": "Nothing that this method gives for defects in this film has been checked against measurements. Against six measured amorphous oxides with Sn or Mg, HSE06's gaps were on average 31% too narrow, and HISS's and DD-PBE0's 12 and 15% off (root mean squares). What follows is of the same method in oxides of In, Ga and Zn alone. We found no measured barrier or rate that is known to be this defect's, so these values are unchecked. Models of films' anneals and transistors' drift that were built on like calculations have missed their tests against measurements.", "cell": {"atoms": "In28 Sn28 O98", "side_Å": 12.62, "film's_density_g/cm³": 6.7}, "site": "cell 2, site 89 (In2Sn2), an O that was chosen at random, apart from its cell's others", "charges": [{"charge": "+1", "start": {"vacant_O_site_in_the_perfect_film": {"its_metals_(and_how_many_O_each_has)": "Sn at 2.09 Å (6 O), Sn at 2.15 Å (6 O), In at 2.24 Å (7 O), In at 2.57 Å (6 O)", "Bader_charge_e": -1.32, "electron's_potential_energy_over_the_mean_at_O_eV": 0.07}, "hydrogen_is": "H on metal", "hydrogen": [{"nearest_O_Å": 2.506, "its_metals": "In at 2.01 Å (5 O), Sn at 2.02 Å (5 O)", "Bader_charge_e": -0.5}]}, "search": "49 relaxations at neighbouring places, 54 NEBs and 71 saddles", "ionising": "It can give electrons to the conduction band, as it becomes a hydroxyl. In r²SCAN the lowest such way found has its top 1.38 eV over the start. That is only an upper bound, and has no rate, since the band lies well over its true edge at this k-point.", "hops": [{"hop": "from H on metal to a hydroxyl", "saddles_on_the_way": 4, "H_moves_Å": [0.6], "film's_change": {"furthest_move": "O by 1.80 Å", "move_over_0.5_Å": "14 O, 3 Sn and 2 In", "bonds_broken": "5 In–O and 8 Sn–O", "bonds_made": "3 In–O and 9 Sn–O"}, "saddle": {"its_unstable_mode_moves_most": "H", "hydrogen": [{"nearest_O_Å": 1.471, "its_metals": "In at 1.84 Å (4 O)", "Bader_charge_e": 0.03}], "atoms_within_3.5_Å_of_the_moving_H_xyz": "H 0.00 0.00 0.00; O 0.57 0.39 1.30; In 0.03 0.13 -1.84; Sn 2.17 1.19 0.53; O 0.68 -2.29 1.04; In -2.76 -0.10 0.38; O 1.62 1.95 -1.21; Sn 0.11 -1.04 2.65; O -1.78 -0.87 2.06; O 2.82 -0.59 -0.30; O -2.48 1.79 -0.47", "imaginary_wavenumber_cm⁻¹": 864}, "end": {"hydrogen_is": "a hydroxyl", "hydrogen": [{"nearest_O_Å": 0.996, "next_O_Å": 2.33, "between_those_O_Å": 2.64, "nearest_O's_metals": "Sn at 2.01 Å (5 O), Sn at 2.11 Å (6 O)", "Bader_charge_e": 0.52}], "trapped_electrons": {"of_the_highest_filled_level": "In with 4 O has 30% (and gains 0.94 e)"}}, "end_over_the_start_eV": {"r²SCAN": 0.45, "HSE06": 0.46, "DD-PBE0": 0.49, "HISS": 0.84, "HSE06, relaxed": 0.46}, "barrier_eV": {"r²SCAN": 1.0, "HSE06": 1.08, "DD-PBE0": 1.1, "HISS": 1.4, "HSE06, relaxed": 1.09}, "barrier's_range_across_methods": {"eV": 0.4, "percent_of_their_mean": 36}, "zero-point_change_eV": -0.09, "rates": {"100 °C": {"prefactor_THz": 140.0, "log10_of_the_rate_per_second": {"r²SCAN": 0.6, "HSE06": -0.5, "DD-PBE0": -0.7, "HISS": -4.8, "HSE06, relaxed": -0.6}, "range_in_decades": 5.4, "H's_rate_over_D's": 2.0}, "250 °C": {"prefactor_THz": 68.0, "log10_of_the_rate_per_second": {"r²SCAN": 4.2, "HSE06": 3.4, "DD-PBE0": 3.2, "HISS": 0.3, "HSE06, relaxed": 3.3}, "range_in_decades": 3.9, "H's_rate_over_D's": 1.6}, "400 °C": {"prefactor_THz": 51.0, "log10_of_the_rate_per_second": {"r²SCAN": 6.2, "HSE06": 5.6, "DD-PBE0": 5.5, "HISS": 3.2, "HSE06, relaxed": 5.5}, "range_in_decades": 3.0, "H's_rate_over_D's": 1.5}}}, {"hop": "from H on metal to a hydroxyl", "saddles_on_the_way": 2, "H_moves_Å": [1.97], "film's_change": {"furthest_move": "O by 0.61 Å", "move_over_0.5_Å": "1 O", "bonds_broken": "1 Sn–O", "bonds_made": "1 Sn–O"}, "saddle": {"its_unstable_mode_moves_most": "H", "hydrogen": [{"nearest_O_Å": 1.376, "next_O_Å": 2.71, "between_those_O_Å": 3.12, "nearest_O's_metals": "Sn at 2.08 Å (5 O), Sn at 2.16 Å (5 O), In at 2.29 Å (5 O)", "its_metals": "In at 1.99 Å (4 O)", "Bader_charge_e": 0.08}], "atoms_within_3.5_Å_of_the_moving_H_xyz": "H 0.00 0.00 0.00; O 0.23 -1.03 0.88; In -0.34 1.11 -1.62; Sn 0.09 0.18 2.67; O 2.63 0.33 -0.58; O 1.84 0.84 1.97; In 2.46 -1.42 0.50; Sn 2.02 2.06 0.45; O -1.85 0.42 2.22; O -2.53 0.52 -1.42; O -1.72 -2.16 -1.05; Sn -0.72 -2.84 0.52; In -2.99 1.09 0.52; O -0.51 -0.33 -3.23; O 1.42 -2.72 -1.31; O 1.30 2.93 -1.15", "imaginary_wavenumber_cm⁻¹": 1254}, "end": {"hydrogen_is": "a hydroxyl", "hydrogen": [{"nearest_O_Å": 0.988, "next_O_Å": 2.69, "between_those_O_Å": 2.94, "nearest_O's_metals": "Sn at 2.10 Å (5 O), Sn at 2.26 Å (5 O), In at 2.38 Å (5 O)", "Bader_charge_e": 0.54}], "trapped_electrons": {"of_the_highest_filled_level": "In with 4 O has 21% (and gains 0.76 e), Sn with 5 O has 7% (and gains 0.28 e)", "closest_of_those_metals": "In–Sn at 3.03 Å, against 3.05 in the perfect film"}}, "end_over_the_start_eV": {"r²SCAN": 0.66, "HSE06": 0.68, "DD-PBE0": 0.7, "HISS": 1.01, "HSE06, relaxed": 0.68}, "barrier_eV": {"r²SCAN": 1.16, "HSE06": 1.26, "DD-PBE0": 1.28, "HISS": 1.59, "HSE06, relaxed": 1.26}, "barrier's_range_across_methods": {"eV": 0.43, "percent_of_their_mean": 33}, "zero-point_change_eV": -0.1, "rates": {"100 °C": {"prefactor_THz": 1100.0, "log10_of_the_rate_per_second": {"r²SCAN": -0.6, "HSE06": -2.0, "DD-PBE0": -2.2, "HISS": -6.5, "HSE06, relaxed": -2.0}, "range_in_decades": 5.8, "H's_rate_over_D's": 3.3}, "250 °C": {"prefactor_THz": 330.0, "log10_of_the_rate_per_second": {"r²SCAN": 3.3, "HSE06": 2.4, "DD-PBE0": 2.2, "HISS": -0.8, "HSE06, relaxed": 2.4}, "range_in_decades": 4.2, "H's_rate_over_D's": 2.0}, "400 °C": {"prefactor_THz": 220.0, "log10_of_the_rate_per_second": {"r²SCAN": 5.7, "HSE06": 4.9, "DD-PBE0": 4.8, "HISS": 2.4, "HSE06, relaxed": 4.9}, "range_in_decades": 3.2, "H's_rate_over_D's": 1.7}}}, {"hop": "from H on metal to a hydroxyl", "saddles_on_the_way": 2, "H_moves_Å": [2.94], "film's_change": {"furthest_move": "In by 0.88 Å", "move_over_0.5_Å": "3 In, 2 O and 1 Sn", "bonds_broken": "3 In–O and 2 Sn–O", "bonds_made": "1 In–O and 2 Sn–O"}, "saddle": {"its_unstable_mode_moves_most": "H", "hydrogen": [{"nearest_O_Å": 1.552, "its_metals": "Sn at 1.96 Å (4 O)", "Bader_charge_e": -0.12}], "atoms_within_3.5_Å_of_the_moving_H_xyz": "H 0.00 0.00 0.00; O -1.16 0.86 0.58; Sn 1.90 0.06 -0.47; O 1.65 1.98 0.08; Sn 0.60 -2.17 1.30; O -1.40 -2.03 1.00; In -2.30 -1.14 -0.72; O 0.48 -0.57 2.58; In -0.33 2.79 0.23; O 1.64 0.59 -2.39; In -1.52 0.22 2.54; O 2.46 -1.59 0.57; O -2.55 0.72 -1.69; In 0.54 -1.19 -3.09; O -1.50 -1.57 -2.63", "imaginary_wavenumber_cm⁻¹": 1085}, "end": {"hydrogen_is": "a hydroxyl", "hydrogen": [{"nearest_O_Å": 0.991, "next_O_Å": 1.58, "between_those_O_Å": 2.54, "nearest_O's_metals": "In at 2.12 Å (6 O), In at 2.12 Å (5 O)", "Bader_charge_e": 0.61}], "trapped_electrons": {"of_the_highest_filled_level": "Sn with 4 O has 24% (and gains 0.90 e), Sn with 5 O has 6% (and gains 0.23 e)", "closest_of_those_metals": "Sn–Sn at 2.84 Å, against 3.08 in the perfect film"}}, "end_over_the_start_eV": {"r²SCAN": -0.36, "HSE06": -0.37, "DD-PBE0": -0.35, "HISS": -0.07, "HSE06, relaxed": -0.36}, "barrier_eV": {"r²SCAN": 1.26, "HSE06": 1.38, "DD-PBE0": 1.4, "HISS": 1.72, "HSE06, relaxed": 1.38}, "barrier's_range_across_methods": {"eV": 0.46, "percent_of_their_mean": 32}, "zero-point_change_eV": -0.08, "rates": {"100 °C": {"prefactor_THz": 600.0, "log10_of_the_rate_per_second": {"r²SCAN": -2.2, "HSE06": -3.9, "DD-PBE0": -4.1, "HISS": -8.5, "HSE06, relaxed": -3.8}, "range_in_decades": 6.3, "H's_rate_over_D's": 2.5}, "250 °C": {"prefactor_THz": 260.0, "log10_of_the_rate_per_second": {"r²SCAN": 2.3, "HSE06": 1.1, "DD-PBE0": 1.0, "HISS": -2.2, "HSE06, relaxed": 1.2}, "range_in_decades": 4.5, "H's_rate_over_D's": 1.8}, "400 °C": {"prefactor_THz": 190.0, "log10_of_the_rate_per_second": {"r²SCAN": 4.8, "HSE06": 3.9, "DD-PBE0": 3.8, "HISS": 1.4, "HSE06, relaxed": 4.0}, "range_in_decades": 3.5, "H's_rate_over_D's": 1.6}}}]}], "note_on_the_runs": "A run of rough relaxations has up to four, with the time of all and the steps of the longest.", "run_times": ["rough r²SCAN relaxations of a search, in our DFT code, 17 runs (154 atoms): 412 to 2,397 s each on 4 vCPUs (AMD EPYC, Intel Xeon).", "rough r²SCAN bands, with their saddles and descents, in our DFT code, 54 runs (154 atoms): 295 to 5,577 s each on 4 vCPUs (AMD EPYC, Intel Xeon).", "r²SCAN saddle search and single point, in our DFT code, 4 runs (154 atoms): 224 to 604 s each on 8 vCPUs (AMD EPYC, Intel Xeon).", "single points in HSE06, DD-PBE0, HISS, with the search for lower states, in our DFT code, 6 runs (154 atoms): 36 to 71 s each on one H100.", "HSE06 saddle search and single point, in our DFT code, 3 runs (154 atoms): 33 to 40 s each on one H100.", "r²SCAN relaxation and single point, in our DFT code, 3 runs (154 atoms): 137 to 313 s each on 8 vCPUs (AMD EPYC, Intel Xeon).", "HSE06 relaxation and single point, in our DFT code, 3 runs (154 atoms): 23 to 26 s each on one H100.", "the whole cell's rough r²SCAN force constants, by finite differences, in our DFT code, 4 runs (154 atoms): 141 to 182 s each on one H100."]}